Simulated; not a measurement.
{"film": "amorphous Ga–Zn oxide (Ga:Zn = 1:2)", "defect": "an added O₂ molecule", "series": "O₂ molecules in amorphous Ga–Zn oxide (Ga:Zn = 1:2), from site to site", "method": "Plane-wave PAW DFT in our DFT code, at the one k-point (¼, ¼, ¼) and at the film's own fixed lattice. r²SCAN found the structures, with the middle of a smooth cutoff at 330 eV in the searches and then at 540 eV. HSE06, DD-PBE0 and HISS are single points at those structures, at 510 eV. DD-PBE0 has 1/ε∞ = 0.302 of exact exchange, by the film's calculated ε∞, and HISS is a double range-separated hybrid. An even number of electrons was relaxed without spin, and then tested for a lower magnetic state in r²SCAN, but not in the hybrids. \"HSE06, relaxed\" is no single point, but has each structure converged again in HSE06. At each charge DFT relaxed starting structures about the site. Where a first round of those gave a form of the wanted sort, with an even number of electrons, a learned potential proposed more. The lowest form of that sort was taken, which needn't be the lowest in the cell. Where hops were searched, it then settled, step by step, into any lower minimum that it reaches with its charge kept, either over less than 0.2 eV or, if that minimum is no hop away, by a way no higher than its lowest hop. The film wasn't annealed about it. The two added O stay bonded: as a molecule at 0, a superoxide at −1 and a peroxide at −2. Unlike other even forms, the molecule was relaxed with spin, as a triplet, and has to keep at least 1.4 of its spin of 2 on its own atoms. Two separate added O may lie lower, and so may the charge −4, as two oxide ions. The first starts lay within about 3.5 Å of the chosen O, and were followed wherever they relaxed to. No dispersion correction was added, which would lower a molecule's energy in the film. Its turning and rattling are treated as harmonic vibrations, which is crude in a wide void. A hop moves the defect by over 1.5 Å, or changes which anions are bonded to each other. It keeps its charge all the way, and in r²SCAN has a barrier back of at least 0.15 eV. Ways on which the charge leaves for a band weren't aimed at, and don't count. A hop may only cross the void that it's in, and leaving that can take several times as much, so the lowest doesn't show how mobile it is. It starts beside its cell's widest void, so the barriers to leaving that are probably higher than those between narrower places. Only the triplet's moves to other voids were aimed at, and at most sites only to those in which the molecule has at least 1.6 of its spin. That shuts out narrow voids, and any where it shares its spin with the film's O. A way counts if it keeps 1.4 at every minimum, though it may have less at a saddle. Splitting, or bonding to the film's O as a singlet, may be easier. A hop's barrier is r²SCAN's highest saddle over the start, with no zero-point energy or correction for images. Where it has several, those within 0.1 eV of that one were tested too, and some lower ones, as where its prefactor is large. Its rate adds the waiting time over any of them that lengthens the wait by a quarter or more in some method. An untested one may still be the slowest. A rate is along that one way, and counts no time in any minimum but the start. A hop's end may fall further. A single hop may be undone, so these aren't the activation energies of diffusion. Climbing-image nudged elastic bands (NEBs) ran towards the likeliest neighbouring minima. A saddle was sought at each hump, and any that converged was relaxed down both sides, until saddles, or NEBs with no hump, joined the two ends, or a few rounds had run. The lowest hops found are given, with each sort of end in turn. Rates are from harmonic transition-state theory with quantum modes and no thermal expansion, times Skodje and Truhlar's tunnelling factor for a parabolic barrier. A prefactor is one saddle's rate divided by exp(−barrier/kT), so it includes the zero-point energy, which the barrier leaves out. Every method's rate has r²SCAN's prefactor, in which any other mode within 15 cm⁻¹ of zero counts as 15. The modes are the whole cell's, at the lower cutoff. Structures and charges are r²SCAN's. A way that was still unjoined after a few rounds of NEBs was dropped, unless those put it under every joined hop, in which case more were run. In, Ga and Zn count as bonded to O, F or N within 2.65, 2.35 and 2.5 Å, and to Cl within 0.35 more. Two anions are bonded within 2.1 Å, or 2.3 with Cl. A metal's count of O leaves out an added O₂. Its bond to O is broken or made if it passes that length by 0.15 Å on both sides.", "film's_making": "The film is modelled by 7 cubic, periodic and stoichiometric cells of 156 atoms, with no surface and no hydrogen of their own. A learned potential cooled each from a melt, at 30 K/ps from 1,900 to 700 K, at no pressure. Most compositions were cooled more slowly, but those like this one then tend to crystallise. 1 more of this film's cells was dropped for beginning to crystallise. r²SCAN relaxed the cells to zero pressure, though a cube keeps a shear stress of about 1 GPa, and aged them: it put a vacancy (neutral, and +2) or a proton at each O, or a hydride beside each metal atom, relaxed, undid that and relaxed again, and kept any form that was over 0.04 eV lower with no O–O or metal–metal bond. A wider search can still find lower ones. A sputtered or ALD film isn't made so, and its structure may differ.", "known_errors": "At 14 sites of seven such defects in two compositions, r²SCAN's search was repeated with about twice the starts and paths. Two, of F and Cl in an O's place, found lower starts and hadn't ended. Of the others' 14 lowest barriers, eight stayed within 0.05 eV, and six fell, by 3 to 23%, so a lower hop is often missed. Converged again in cells four times as large, in r²SCAN at the lower cutoff, 13 barriers moved by 0.06 eV (root mean square; 4% of their mean), and one of them by about 20%. Another, which moves 26 atoms, didn't converge there. At the same structures, 94 r²SCAN barriers, none of them O₂'s, differed in VASP by 0.05 eV (root mean square; 4% of their mean), and the oxide ion's by 9%. Against the RPA at the same structures, 131 barriers of F, Cl, N₂ and the oxide ion differed by 8% in r²SCAN, 4% in HSE06, 5% in DD-PBE0 and 14% in HISS (root mean squares, over their mean of 1.3 eV). These defects' prefactors weren't tested, and nor was the harmonic approximation.", "lab_check": "We know of no measured barrier or rate that is surely this defect's, so these values are unchecked.", "cell": {"atoms": "Ga24 Zn48 O84", "side_Å": 12.45, "film's_density_g/cm³": 5.14}, "site": "cell 2, site 140, an O that was chosen beside its cell's widest void, though its defect then led to a lower form of the cell", "charges": [{"charge": "0", "start": {"it_is": "a triplet O₂ molecule", "bonds": ["O–O at 1.208 Å"], "its_anions": [{"atom": "O", "its_metals_(and_how_many_O_each_has)": "none", "Bader_charge_e": -0.09, "spin": 0.88}, {"atom": "O", "its_metals_(and_how_many_O_each_has)": "none", "Bader_charge_e": -0.03, "spin": 0.94}]}, "other_charges'_lowest_forms,_with_electrons_at_the_conduction_edge": {"−1": {"away_Å": 4.9, "over_this_start,_with_that_move_but_no_barrier_eV": {"r²SCAN": -0.26, "HSE06": -0.48, "DD-PBE0": -0.97, "HISS": -0.91, "HSE06, relaxed": -0.5}}, "−2": {"away_Å": 4.7, "over_this_start,_with_that_move_but_no_barrier_eV": {"r²SCAN": -0.71, "HSE06": -1.23, "DD-PBE0": -2.24, "HISS": -2.12, "HSE06, relaxed": -1.25}}}, "search": "12 relaxations at neighbouring places, 6 NEBs and 5 saddles, some of which may be the same", "hops": [{"hop": "O₂ moves to another place", "its_move_Å": 5.58, "saddles_on_the_way": 1, "film's_change": {"furthest_move": "O by 5.64 Å", "move_over_0.5_Å": "2 O"}, "saddle": {"its_unstable_mode_moves_most": "O", "bonds": ["O–O at 1.237 Å"], "its_anions": [{"atom": "O", "its_metals_(and_how_many_O_each_has)": "Zn at 2.12 Å (3 O)", "Bader_charge_e": -0.2, "spin": 0.72}, {"atom": "O", "its_metals_(and_how_many_O_each_has)": "Zn at 2.12 Å (4 O)", "Bader_charge_e": -0.15, "spin": 0.8}], "moving_O's_metals": "Zn at 2.12 Å (4 O)", "atoms_within_3.5_Å_of_the_moving_O_xyz": "O 0.00 0.00 0.00; O 0.20 -0.99 -0.71; Zn -1.03 0.17 1.84; O -0.55 1.97 1.21; O 2.11 1.08 -0.63; Ga 0.97 2.31 0.27; O -1.30 -1.76 1.35; Zn 1.61 -0.09 -2.01; O -2.51 -0.12 -1.15; Zn -2.29 -1.90 -0.43; Zn -1.45 -0.34 -2.77; Zn 0.32 -2.89 1.25; O 0.28 0.59 -3.20; O 1.37 -3.11 -0.31; O -1.37 -2.32 -2.20", "imaginary_wavenumber_cm⁻¹": 152}, "end": {"it_is": "a triplet O₂ molecule", "bonds": ["O–O at 1.208 Å"], "its_anions": [{"atom": "O", "its_metals_(and_how_many_O_each_has)": "none", "Bader_charge_e": -0.11, "spin": 0.87}, {"atom": "O", "its_metals_(and_how_many_O_each_has)": "none", "Bader_charge_e": -0.01, "spin": 0.96}]}, "end_over_the_start_eV": {"r²SCAN": 0.07, "HSE06": 0.07, "DD-PBE0": 0.09, "HISS": 0.14, "HSE06, relaxed": 0.07}, "barrier_eV": {"r²SCAN": 1.33, "HSE06": 1.65, "DD-PBE0": 1.69, "HISS": 1.73, "HSE06, relaxed": 1.59}, "barrier's_range_across_methods": {"eV": 0.4, "percent_of_their_mean": 25}, "zero-point_change_eV": 0.02, "rates": {"100 °C": {"prefactor_THz": 2.0, "log10_of_the_rate_per_second": {"r²SCAN": -5.6, "HSE06": -10.0, "DD-PBE0": -10.5, "HISS": -11.0, "HSE06, relaxed": -9.1}, "range_in_decades": 5.4}, "250 °C": {"prefactor_THz": 2.1, "log10_of_the_rate_per_second": {"r²SCAN": -0.5, "HSE06": -3.6, "DD-PBE0": -3.9, "HISS": -4.3, "HSE06, relaxed": -2.9}, "range_in_decades": 3.9}, "400 °C": {"prefactor_THz": 2.2, "log10_of_the_rate_per_second": {"r²SCAN": 2.4, "HSE06": 0.0, "DD-PBE0": -0.3, "HISS": -0.6, "HSE06, relaxed": 0.5}, "range_in_decades": 3.0}}}], "barriers_of_the_other_hops_that_were_found,_in_r²SCAN_at_the_lower_cutoff_eV": [2.88], "notes": ["In r²SCAN, HSE06, DD-PBE0, HISS and relaxed HSE06, another charge's lowest form lies under the top of every hop that was found, so it may sooner change its charge in a film that has free electrons. Doing so in place may take more."]}], "note_on_the_runs": "A run of rough relaxations has up to four, with the time of all and the steps of the longest.", "run_times": ["rough r²SCAN relaxations of a search, in our DFT code, 3 runs (158 atoms): 521 to 1,033 s each on 8 vCPUs (AMD EPYC).", "rough r²SCAN bands, with their saddles and descents, in our DFT code, 6 runs (158 atoms): 723 to 3,612 s each on 8 vCPUs (AMD EPYC, AMD EPYC 9755).", "r²SCAN saddle search and single point, in our DFT code (158 atoms): 400 s on 16 vCPUs (AMD EPYC).", "single points in HSE06, DD-PBE0, HISS, with the search for lower states, in our DFT code, 2 runs (158 atoms): 145 to 324 s each on one H100.", "HSE06 saddle search and single point, in our DFT code (158 atoms): 120 s on one H100.", "r²SCAN relaxation and single point, in our DFT code (158 atoms): 250 s on 16 vCPUs (AMD EPYC).", "HSE06 relaxation and single point, in our DFT code (158 atoms): 60 s on one H100.", "the whole cell's rough r²SCAN force constants, by finite differences, in our DFT code, 2 runs (158 atoms): 9,747 to 11,255 s each on 8 vCPUs (AMD EPYC)."]}